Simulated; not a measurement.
{"series": "Thermal ALD from Co(Me-amd)2 and SiH3Cl", "what_changes": "the film or its face", "about": "These values are gathered from the members' own records, and the series may have further members that aren't given here. A pair of members is compared in the methods that have both. The methods disagree on it if two put it in opposite orders, each by more than any stated margin, and it's otherwise too close to tell if one is within that margin. Signs are counted likewise. A percentage is null where the mean size is within the margin. Agreement between methods doesn't show that they're right.", "quantities": [{"quantity": "the lowest temperature at which the precursor by itself goes on depositing its metal, or a carbide, nitride, oxide or phosphide of it, in K", "methods_and_checks": ["Our own mean-field simulations of thermal ALD on one face of the film, every 25 °C from 50 to 650 °C, with rate constants from plane-wave DFT: rev-vdW-DF2's structures and vibrations, and each functional's single points. Doses are 10 Pa of the precursor for 2 s and 100 Pa of each co-reactant for 10 s. optB88-vdW is close kin to rev-vdW-DF2, and RPBE has no dispersion, which can give a molecule a false barrier to landing. The model has only the film's own surface and buries free carbon only where a quantity says so, so it can miss the decomposition that ends a real window. It assumes that by-products never return, so that an uphill cycle can run, that a dose of Si or B limits itself, and that just one layer of a compound film can react in a cycle, and mixes freely. It also assumes that H and a co-reactant's own species don't crowd the precursor's, though in DFT's layers they do. Many windows rest on that, so a note gives rev-vdW-DF2's value with shared crowding where it differs. Each cycle has its own list of steps, whose choice can change a carbon-bearing precursor's growth hundreds of times, and decide whether there is any. A full layer can jam, since a step's products need their whole size in it, which can give a false lack of growth. Growth can be very sensitive to those sizes: making one residue 7% smaller cut one cycle's a hundredfold, and giving fragments that differ only in H their own sizes, in place of one, moved some onsets by over 200 K, in several functionals alike. Growth counts as the film's where it's near its composition, the precursor doesn't go on depositing with its residues, and no one foreign solid stays favoured, with over one atom a nm² of its foreign elements on the face, through all the doses (in unlimited growth, the precursor's) of the last cycle, or of most of the last ones where they swing. One usually is after some dose, so a real film may be impure. Growth doesn't count as self-limited where a longer dose of the precursor, or of a co-reactant with Al or Zn, was found to raise the deposit steeply, to several layers. All four functionals put every checked deposition from a halide, a carbonyl or RuO4 too far uphill, by about half of its enthalpy's mean size, so a lack of growth, or etching, may be false even where they agree. This model missed our pass mark against published processes (70% of each outcome right, and temperatures within 50 K, better than guessing their median and 75% in order). So did an earlier version, whose cases guided its changes. It ran at its own doses, on flat faces, and is fitted to no case, but wasn't built blind to any. Growth counted, self-limited or not, at any temperature that the paper tried, unless one foreign solid stayed favoured. The figures are rev-vdW-DF2's. Its new cases are too few for a pass. Of 6 processes that grew the metal, it grew it in 3, but all of those are just old cases with one more dose. In 6 that grew an oxide or a nitride, it grew no metal, but nothing else either. For 7 precursors, its temperatures of decomposition were a mean 219 K from the published ones (42% of the absolute temperature; +162 K with its sign), or 120 K (23%; +40 K) if their carbon can become graphite, against 85 K for guessing their median. Many of the published ones are only upper bounds, and one is disputed. On the old cases, which are no test of the changes, it grew the metal in 19 of the 24 that did (RPBE in 4, and rev-vdW-DF2 in 2 if every adsorbate crowds every other), and wrongly in 3 of the 11 that didn't. It was off by 78 K (16%; +58 K) in 18 lowest reported temperatures of growth, against 47 K for guessing, and by 267 K (50%; +255 K) in 8 of decomposition, or 126 K (24%; +37 K) with graphite, against 86 K. Temperatures outside 50 to 650 °C count as those ends, and without graphite 9 of the 15 precursors didn't decompose below 650 °C. Most of the processes that grew the metal burn the ligands of Ru, Rh or Ir, and none confirms the model's growth from a chloride, or of a silicide or an aluminide. The model also missed our pass mark on published processes for Co, Cu, Ni, Pt, W and four nitrides, with no silicide or aluminide among them. They were listed beforehand, but the model was then changed after runs on closely related cycles, and a few weren't calculated. In rev-vdW-DF2 it grew the metal in 13 of 15 that did (7 if every adsorbate crowds every other, and 4 in RPBE), though two of those were only a Cu precursor's own decomposition. The count stayed at 13 until more of nitrogen's steps were added, which made it 14, but that came after these results had been seen, so the gain is no test. It grew the metal in just 2 of 12 more that had been set aside as poorer tests. It grew a conducting nitride in 2 of 10 that did, and only from 450 °C. Of 28 that gave an oxide, another nitride or nothing, it wrongly grew the conductor in 11 (4 with that crowding), and nothing in 14. With O₂ or O₃ as the only co-reactant, all 12 processes of Co, Cu, Ni and W really gave oxides, but it gave the metal in 7. It was off by a mean 122 K (23% of the absolute temperature; +89 K with its sign) in 11 lowest reported temperatures of growth, most of all on the nitrides, against 79 K for guessing their median. In 11 temperatures of decomposition, many only bounds and none on Cu or Ni, it was off by 264 K (51%; +264 K), or 135 K (26%; +84 K) with graphite, against 66 K. Those figures count as 650 °C the 2 that didn't grow below that, and the 7 that didn't decompose (1 with graphite)."], "members": [{"member": "CoSi(100)", "note": "Perhaps lower in rev-vdW-DF2, optB88-vdW and RPBE. With shared crowding, 348 K. Any metal from the precursor by itself grows at this compound face's rates, though it would soon cover the face, so such growth may be false. As the precursor lands, a ligand already lets go of much of its hold on the metal, so its binding includes that, and its first barriers aren't those of the whole molecule. Whether a search finds such a form is partly chance, and can make similar precursors' binding differ by over 2 eV. The precursor's carbon has no sink in the model's main runs, so any that stays shuts the face, and limits the growth by assumption. A lack of deposition by the precursor alone, or a window's upper end, is therefore no sign that it's stable. In the other limit, if its carbon can also become graphite with no barrier, which may be too easy, the precursor alone first goes on depositing at 50 °C in rev-vdW-DF2. Only bare C atoms and chains become graphite, so any other fragments can jam the face, and delay that by over 100 K. Each functional takes free Co(Me-amd)2 at its own lowest spin, with 1 unpaired electron in rev-vdW-DF2, but 3 in r²SCAN+rVV10. On the face they all began from rev-vdW-DF2's spin, so one that favours another may bind it too weakly, by up to several tenths of an eV.", "rev-vdW-DF2": 323.0, "r²SCAN+rVV10": 423.0, "optB88-vdW": 323.0, "RPBE": 323.0}, {"member": "CoSi₂(110)", "note": "No temperature can be given in rev-vdW-DF2, r²SCAN+rVV10, optB88-vdW and RPBE. The precursor's carbon has no sink in the model's main runs, so any that stays shuts the face, and limits the growth by assumption. A lack of deposition by the precursor alone, or a window's upper end, is therefore no sign that it's stable. In the other limit, if its carbon can also become graphite with no barrier, which may be too easy, the precursor alone first goes on depositing at 350 °C in rev-vdW-DF2. Only bare C atoms and chains become graphite, so any other fragments can jam the face, and delay that by over 100 K. Each functional takes free Co(Me-amd)2 at its own lowest spin, with 1 unpaired electron in rev-vdW-DF2, but 3 in r²SCAN+rVV10. On the face they all began from rev-vdW-DF2's spin, so one that favours another may bind it too weakly, by up to several tenths of an eV."}, {"member": "CoSi₂(111)", "note": "With shared crowding, 573 K. Any metal from the precursor by itself grows at this compound face's rates, though it would soon cover the face, so such growth may be false. As the precursor lands, a ligand already lets go of much of its hold on the metal, so its binding includes that, and its first barriers aren't those of the whole molecule. Whether a search finds such a form is partly chance, and can make similar precursors' binding differ by over 2 eV. The precursor's carbon has no sink in the model's main runs, so any that stays shuts the face, and limits the growth by assumption. A lack of deposition by the precursor alone, or a window's upper end, is therefore no sign that it's stable. In the other limit, if its carbon can also become graphite with no barrier, which may be too easy, the precursor alone first goes on depositing at 250 °C in rev-vdW-DF2. Only bare C atoms and chains become graphite, so any other fragments can jam the face, and delay that by over 100 K. Each functional takes free Co(Me-amd)2 at its own lowest spin, with 1 unpaired electron in rev-vdW-DF2, but 3 in r²SCAN+rVV10. On the face they all began from rev-vdW-DF2's spin, so one that favours another may bind it too weakly, by up to several tenths of an eV.", "rev-vdW-DF2": 523.0, "r²SCAN+rVV10": 448.0, "optB88-vdW": 548.0, "RPBE": 748.0}], "agreement": {"margin": 25.0, "all methods but RPBE": {"on_each_member's_sign": {"agree": 2, "disagree": 0}, "on_each_pair's_order": {"agree": 0, "disagree": 0, "too_close_to_tell": 1}}, "all methods": {"on_each_member's_sign": {"agree": 2, "disagree": 0}, "on_each_pair's_order": {"agree": 0, "disagree": 0, "too_close_to_tell": 1}}, "r²SCAN+rVV10 against rev-vdW-DF2": {"on_each_member's_sign": {"agree": 2, "disagree": 0}, "on_each_pair's_order": {"agree": 0, "disagree": 0, "too_close_to_tell": 1}, "mean_difference": 12.5, "mean_absolute_difference_as_percent_of_the_mean_size": 20.7, "mean_absolute_difference_in_changes_between_members_as_percent_of_their_mean_size": 87.5}, "optB88-vdW against rev-vdW-DF2": {"on_each_member's_sign": {"agree": 2, "disagree": 0}, "on_each_pair's_order": {"agree": 1, "disagree": 0}, "mean_difference": 12.5, "mean_absolute_difference_as_percent_of_the_mean_size": 3.0, "mean_absolute_difference_in_changes_between_members_as_percent_of_their_mean_size": 12.5}, "RPBE against rev-vdW-DF2": {"on_each_member's_sign": {"agree": 2, "disagree": 0}, "on_each_pair's_order": {"agree": 1, "disagree": 0}, "mean_difference": 112.0, "mean_absolute_difference_as_percent_of_the_mean_size": 26.6, "mean_absolute_difference_in_changes_between_members_as_percent_of_their_mean_size": 112.5}}}, {"quantity": "the lowest temperature at which one dose of the precursor by itself leaves a C atom a nm² in broken ligands, in K", "methods_and_checks": ["Our own mean-field simulations of thermal ALD on one face of the film, every 25 °C from 50 to 650 °C, with rate constants from plane-wave DFT: rev-vdW-DF2's structures and vibrations, and each functional's single points. Doses are 10 Pa of the precursor for 2 s and 100 Pa of each co-reactant for 10 s. optB88-vdW is close kin to rev-vdW-DF2, and RPBE has no dispersion, which can give a molecule a false barrier to landing. The model has only the film's own surface and buries free carbon only where a quantity says so, so it can miss the decomposition that ends a real window. It assumes that by-products never return, so that an uphill cycle can run, that a dose of Si or B limits itself, and that just one layer of a compound film can react in a cycle, and mixes freely. It also assumes that H and a co-reactant's own species don't crowd the precursor's, though in DFT's layers they do. Many windows rest on that, so a note gives rev-vdW-DF2's value with shared crowding where it differs. Each cycle has its own list of steps, whose choice can change a carbon-bearing precursor's growth hundreds of times, and decide whether there is any. A full layer can jam, since a step's products need their whole size in it, which can give a false lack of growth. Growth can be very sensitive to those sizes: making one residue 7% smaller cut one cycle's a hundredfold, and giving fragments that differ only in H their own sizes, in place of one, moved some onsets by over 200 K, in several functionals alike. Growth counts as the film's where it's near its composition, the precursor doesn't go on depositing with its residues, and no one foreign solid stays favoured, with over one atom a nm² of its foreign elements on the face, through all the doses (in unlimited growth, the precursor's) of the last cycle, or of most of the last ones where they swing. One usually is after some dose, so a real film may be impure. Growth doesn't count as self-limited where a longer dose of the precursor, or of a co-reactant with Al or Zn, was found to raise the deposit steeply, to several layers. All four functionals put every checked deposition from a halide, a carbonyl or RuO4 too far uphill, by about half of its enthalpy's mean size, so a lack of growth, or etching, may be false even where they agree. This model missed our pass mark against published processes (70% of each outcome right, and temperatures within 50 K, better than guessing their median and 75% in order). So did an earlier version, whose cases guided its changes. It ran at its own doses, on flat faces, and is fitted to no case, but wasn't built blind to any. Growth counted, self-limited or not, at any temperature that the paper tried, unless one foreign solid stayed favoured. The figures are rev-vdW-DF2's. Its new cases are too few for a pass. Of 6 processes that grew the metal, it grew it in 3, but all of those are just old cases with one more dose. In 6 that grew an oxide or a nitride, it grew no metal, but nothing else either. For 7 precursors, its temperatures of decomposition were a mean 219 K from the published ones (42% of the absolute temperature; +162 K with its sign), or 120 K (23%; +40 K) if their carbon can become graphite, against 85 K for guessing their median. Many of the published ones are only upper bounds, and one is disputed. On the old cases, which are no test of the changes, it grew the metal in 19 of the 24 that did (RPBE in 4, and rev-vdW-DF2 in 2 if every adsorbate crowds every other), and wrongly in 3 of the 11 that didn't. It was off by 78 K (16%; +58 K) in 18 lowest reported temperatures of growth, against 47 K for guessing, and by 267 K (50%; +255 K) in 8 of decomposition, or 126 K (24%; +37 K) with graphite, against 86 K. Temperatures outside 50 to 650 °C count as those ends, and without graphite 9 of the 15 precursors didn't decompose below 650 °C. Most of the processes that grew the metal burn the ligands of Ru, Rh or Ir, and none confirms the model's growth from a chloride, or of a silicide or an aluminide. The model also missed our pass mark on published processes for Co, Cu, Ni, Pt, W and four nitrides, with no silicide or aluminide among them. They were listed beforehand, but the model was then changed after runs on closely related cycles, and a few weren't calculated. In rev-vdW-DF2 it grew the metal in 13 of 15 that did (7 if every adsorbate crowds every other, and 4 in RPBE), though two of those were only a Cu precursor's own decomposition. The count stayed at 13 until more of nitrogen's steps were added, which made it 14, but that came after these results had been seen, so the gain is no test. It grew the metal in just 2 of 12 more that had been set aside as poorer tests. It grew a conducting nitride in 2 of 10 that did, and only from 450 °C. Of 28 that gave an oxide, another nitride or nothing, it wrongly grew the conductor in 11 (4 with that crowding), and nothing in 14. With O₂ or O₃ as the only co-reactant, all 12 processes of Co, Cu, Ni and W really gave oxides, but it gave the metal in 7. It was off by a mean 122 K (23% of the absolute temperature; +89 K with its sign) in 11 lowest reported temperatures of growth, most of all on the nitrides, against 79 K for guessing their median. In 11 temperatures of decomposition, many only bounds and none on Cu or Ni, it was off by 264 K (51%; +264 K), or 135 K (26%; +84 K) with graphite, against 66 K. Those figures count as 650 °C the 2 that didn't grow below that, and the 7 that didn't decompose (1 with graphite)."], "members": [{"member": "CoSi(100)", "note": "Perhaps lower in rev-vdW-DF2, r²SCAN+rVV10 and optB88-vdW. Any metal from the precursor by itself grows at this compound face's rates, though it would soon cover the face, so such growth may be false. As the precursor lands, a ligand already lets go of much of its hold on the metal, so its binding includes that, and its first barriers aren't those of the whole molecule. Whether a search finds such a form is partly chance, and can make similar precursors' binding differ by over 2 eV. The precursor's carbon has no sink in the model's main runs, so any that stays shuts the face, and limits the growth by assumption. A lack of deposition by the precursor alone, or a window's upper end, is therefore no sign that it's stable. In the other limit, if its carbon can also become graphite with no barrier, which may be too easy, the precursor alone first goes on depositing at 50 °C in rev-vdW-DF2. Only bare C atoms and chains become graphite, so any other fragments can jam the face, and delay that by over 100 K. Each functional takes free Co(Me-amd)2 at its own lowest spin, with 1 unpaired electron in rev-vdW-DF2, but 3 in r²SCAN+rVV10. On the face they all began from rev-vdW-DF2's spin, so one that favours another may bind it too weakly, by up to several tenths of an eV.", "rev-vdW-DF2": 323.0, "r²SCAN+rVV10": 323.0, "optB88-vdW": 323.0, "RPBE": 348.0}, {"member": "CoSi₂(110)", "note": "None up to 923 K in RPBE. Perhaps lower in rev-vdW-DF2, r²SCAN+rVV10 and optB88-vdW. The precursor's carbon has no sink in the model's main runs, so any that stays shuts the face, and limits the growth by assumption. A lack of deposition by the precursor alone, or a window's upper end, is therefore no sign that it's stable. In the other limit, if its carbon can also become graphite with no barrier, which may be too easy, the precursor alone first goes on depositing at 350 °C in rev-vdW-DF2. Only bare C atoms and chains become graphite, so any other fragments can jam the face, and delay that by over 100 K. Each functional takes free Co(Me-amd)2 at its own lowest spin, with 1 unpaired electron in rev-vdW-DF2, but 3 in r²SCAN+rVV10. On the face they all began from rev-vdW-DF2's spin, so one that favours another may bind it too weakly, by up to several tenths of an eV.", "rev-vdW-DF2": 323.0, "r²SCAN+rVV10": 323.0, "optB88-vdW": 323.0}, {"member": "CoSi₂(111)", "note": "Perhaps lower in rev-vdW-DF2, r²SCAN+rVV10, optB88-vdW and RPBE. With shared crowding, 398 K. Any metal from the precursor by itself grows at this compound face's rates, though it would soon cover the face, so such growth may be false. As the precursor lands, a ligand already lets go of much of its hold on the metal, so its binding includes that, and its first barriers aren't those of the whole molecule. Whether a search finds such a form is partly chance, and can make similar precursors' binding differ by over 2 eV. The precursor's carbon has no sink in the model's main runs, so any that stays shuts the face, and limits the growth by assumption. A lack of deposition by the precursor alone, or a window's upper end, is therefore no sign that it's stable. In the other limit, if its carbon can also become graphite with no barrier, which may be too easy, the precursor alone first goes on depositing at 250 °C in rev-vdW-DF2. Only bare C atoms and chains become graphite, so any other fragments can jam the face, and delay that by over 100 K. Each functional takes free Co(Me-amd)2 at its own lowest spin, with 1 unpaired electron in rev-vdW-DF2, but 3 in r²SCAN+rVV10. On the face they all began from rev-vdW-DF2's spin, so one that favours another may bind it too weakly, by up to several tenths of an eV.", "rev-vdW-DF2": 323.0, "r²SCAN+rVV10": 323.0, "optB88-vdW": 323.0, "RPBE": 323.0}], "agreement": {"margin": 25.0, "all methods but RPBE": {"on_each_member's_sign": {"agree": 3, "disagree": 0}, "on_each_pair's_order": {"agree": 0, "disagree": 0, "too_close_to_tell": 3}}, "all methods": {"on_each_member's_sign": {"agree": 3, "disagree": 0}, "on_each_pair's_order": {"agree": 0, "disagree": 0, "too_close_to_tell": 3}}, "r²SCAN+rVV10 against rev-vdW-DF2": {"on_each_member's_sign": {"agree": 3, "disagree": 0}, "on_each_pair's_order": {"agree": 0, "disagree": 0, "too_close_to_tell": 3}, "mean_difference": 0.0, "mean_absolute_difference_as_percent_of_the_mean_size": 0.0, "mean_absolute_difference_in_changes_between_members_as_percent_of_their_mean_size": null}, "optB88-vdW against rev-vdW-DF2": {"on_each_member's_sign": {"agree": 3, "disagree": 0}, "on_each_pair's_order": {"agree": 0, "disagree": 0, "too_close_to_tell": 3}, "mean_difference": 0.0, "mean_absolute_difference_as_percent_of_the_mean_size": 0.0, "mean_absolute_difference_in_changes_between_members_as_percent_of_their_mean_size": null}, "RPBE against rev-vdW-DF2": {"on_each_member's_sign": {"agree": 2, "disagree": 0}, "on_each_pair's_order": {"agree": 0, "disagree": 0, "too_close_to_tell": 1}, "mean_difference": 12.5, "mean_absolute_difference_as_percent_of_the_mean_size": 3.9, "mean_absolute_difference_in_changes_between_members_as_percent_of_their_mean_size": null}}}, {"quantity": "the lowest temperature at which the precursor by itself goes on depositing if its carbon can also become graphite with no barrier, in K", "methods_and_checks": ["Our own mean-field simulations of thermal ALD on one face of the film, every 25 °C from 50 to 650 °C, with rate constants from plane-wave DFT: rev-vdW-DF2's structures and vibrations, and each functional's single points. Doses are 10 Pa of the precursor for 2 s and 100 Pa of each co-reactant for 10 s. optB88-vdW is close kin to rev-vdW-DF2, and RPBE has no dispersion, which can give a molecule a false barrier to landing. The model has only the film's own surface and buries free carbon only where a quantity says so, so it can miss the decomposition that ends a real window. It assumes that by-products never return, so that an uphill cycle can run, that a dose of Si or B limits itself, and that just one layer of a compound film can react in a cycle, and mixes freely. It also assumes that H and a co-reactant's own species don't crowd the precursor's, though in DFT's layers they do. Many windows rest on that, so a note gives rev-vdW-DF2's value with shared crowding where it differs. Each cycle has its own list of steps, whose choice can change a carbon-bearing precursor's growth hundreds of times, and decide whether there is any. A full layer can jam, since a step's products need their whole size in it, which can give a false lack of growth. Growth can be very sensitive to those sizes: making one residue 7% smaller cut one cycle's a hundredfold, and giving fragments that differ only in H their own sizes, in place of one, moved some onsets by over 200 K, in several functionals alike. Growth counts as the film's where it's near its composition, the precursor doesn't go on depositing with its residues, and no one foreign solid stays favoured, with over one atom a nm² of its foreign elements on the face, through all the doses (in unlimited growth, the precursor's) of the last cycle, or of most of the last ones where they swing. One usually is after some dose, so a real film may be impure. Growth doesn't count as self-limited where a longer dose of the precursor, or of a co-reactant with Al or Zn, was found to raise the deposit steeply, to several layers. All four functionals put every checked deposition from a halide, a carbonyl or RuO4 too far uphill, by about half of its enthalpy's mean size, so a lack of growth, or etching, may be false even where they agree. This model missed our pass mark against published processes (70% of each outcome right, and temperatures within 50 K, better than guessing their median and 75% in order). So did an earlier version, whose cases guided its changes. It ran at its own doses, on flat faces, and is fitted to no case, but wasn't built blind to any. Growth counted, self-limited or not, at any temperature that the paper tried, unless one foreign solid stayed favoured. The figures are rev-vdW-DF2's. Its new cases are too few for a pass. Of 6 processes that grew the metal, it grew it in 3, but all of those are just old cases with one more dose. In 6 that grew an oxide or a nitride, it grew no metal, but nothing else either. For 7 precursors, its temperatures of decomposition were a mean 219 K from the published ones (42% of the absolute temperature; +162 K with its sign), or 120 K (23%; +40 K) if their carbon can become graphite, against 85 K for guessing their median. Many of the published ones are only upper bounds, and one is disputed. On the old cases, which are no test of the changes, it grew the metal in 19 of the 24 that did (RPBE in 4, and rev-vdW-DF2 in 2 if every adsorbate crowds every other), and wrongly in 3 of the 11 that didn't. It was off by 78 K (16%; +58 K) in 18 lowest reported temperatures of growth, against 47 K for guessing, and by 267 K (50%; +255 K) in 8 of decomposition, or 126 K (24%; +37 K) with graphite, against 86 K. Temperatures outside 50 to 650 °C count as those ends, and without graphite 9 of the 15 precursors didn't decompose below 650 °C. Most of the processes that grew the metal burn the ligands of Ru, Rh or Ir, and none confirms the model's growth from a chloride, or of a silicide or an aluminide. The model also missed our pass mark on published processes for Co, Cu, Ni, Pt, W and four nitrides, with no silicide or aluminide among them. They were listed beforehand, but the model was then changed after runs on closely related cycles, and a few weren't calculated. In rev-vdW-DF2 it grew the metal in 13 of 15 that did (7 if every adsorbate crowds every other, and 4 in RPBE), though two of those were only a Cu precursor's own decomposition. The count stayed at 13 until more of nitrogen's steps were added, which made it 14, but that came after these results had been seen, so the gain is no test. It grew the metal in just 2 of 12 more that had been set aside as poorer tests. It grew a conducting nitride in 2 of 10 that did, and only from 450 °C. Of 28 that gave an oxide, another nitride or nothing, it wrongly grew the conductor in 11 (4 with that crowding), and nothing in 14. With O₂ or O₃ as the only co-reactant, all 12 processes of Co, Cu, Ni and W really gave oxides, but it gave the metal in 7. It was off by a mean 122 K (23% of the absolute temperature; +89 K with its sign) in 11 lowest reported temperatures of growth, most of all on the nitrides, against 79 K for guessing their median. In 11 temperatures of decomposition, many only bounds and none on Cu or Ni, it was off by 264 K (51%; +264 K), or 135 K (26%; +84 K) with graphite, against 66 K. Those figures count as 650 °C the 2 that didn't grow below that, and the 7 that didn't decompose (1 with graphite)."], "members": [{"member": "CoSi(100)", "note": "Perhaps lower in rev-vdW-DF2, optB88-vdW and RPBE. With shared crowding, 348 K. Any metal from the precursor by itself grows at this compound face's rates, though it would soon cover the face, so such growth may be false. As the precursor lands, a ligand already lets go of much of its hold on the metal, so its binding includes that, and its first barriers aren't those of the whole molecule. Whether a search finds such a form is partly chance, and can make similar precursors' binding differ by over 2 eV. The precursor's carbon has no sink in the model's main runs, so any that stays shuts the face, and limits the growth by assumption. A lack of deposition by the precursor alone, or a window's upper end, is therefore no sign that it's stable. In the other limit, if its carbon can also become graphite with no barrier, which may be too easy, the precursor alone first goes on depositing at 50 °C in rev-vdW-DF2. Only bare C atoms and chains become graphite, so any other fragments can jam the face, and delay that by over 100 K. Each functional takes free Co(Me-amd)2 at its own lowest spin, with 1 unpaired electron in rev-vdW-DF2, but 3 in r²SCAN+rVV10. On the face they all began from rev-vdW-DF2's spin, so one that favours another may bind it too weakly, by up to several tenths of an eV.", "rev-vdW-DF2": 323.0, "r²SCAN+rVV10": 423.0, "optB88-vdW": 323.0, "RPBE": 323.0}, {"member": "CoSi₂(110)", "note": "No temperature can be given in RPBE. With shared crowding, none. The precursor's carbon has no sink in the model's main runs, so any that stays shuts the face, and limits the growth by assumption. A lack of deposition by the precursor alone, or a window's upper end, is therefore no sign that it's stable. In the other limit, if its carbon can also become graphite with no barrier, which may be too easy, the precursor alone first goes on depositing at 350 °C in rev-vdW-DF2. Only bare C atoms and chains become graphite, so any other fragments can jam the face, and delay that by over 100 K. Each functional takes free Co(Me-amd)2 at its own lowest spin, with 1 unpaired electron in rev-vdW-DF2, but 3 in r²SCAN+rVV10. On the face they all began from rev-vdW-DF2's spin, so one that favours another may bind it too weakly, by up to several tenths of an eV.", "rev-vdW-DF2": 623.0, "r²SCAN+rVV10": 698.0, "optB88-vdW": 598.0}, {"member": "CoSi₂(111)", "note": "With shared crowding, 573 K. Any metal from the precursor by itself grows at this compound face's rates, though it would soon cover the face, so such growth may be false. As the precursor lands, a ligand already lets go of much of its hold on the metal, so its binding includes that, and its first barriers aren't those of the whole molecule. Whether a search finds such a form is partly chance, and can make similar precursors' binding differ by over 2 eV. The precursor's carbon has no sink in the model's main runs, so any that stays shuts the face, and limits the growth by assumption. A lack of deposition by the precursor alone, or a window's upper end, is therefore no sign that it's stable. In the other limit, if its carbon can also become graphite with no barrier, which may be too easy, the precursor alone first goes on depositing at 250 °C in rev-vdW-DF2. Only bare C atoms and chains become graphite, so any other fragments can jam the face, and delay that by over 100 K. Each functional takes free Co(Me-amd)2 at its own lowest spin, with 1 unpaired electron in rev-vdW-DF2, but 3 in r²SCAN+rVV10. On the face they all began from rev-vdW-DF2's spin, so one that favours another may bind it too weakly, by up to several tenths of an eV.", "rev-vdW-DF2": 523.0, "r²SCAN+rVV10": 448.0, "optB88-vdW": 548.0, "RPBE": 748.0}], "agreement": {"margin": 25.0, "all methods but RPBE": {"on_each_member's_sign": {"agree": 3, "disagree": 0}, "on_each_pair's_order": {"agree": 2, "disagree": 0, "too_close_to_tell": 1}}, "all methods": {"on_each_member's_sign": {"agree": 3, "disagree": 0}, "on_each_pair's_order": {"agree": 2, "disagree": 0, "too_close_to_tell": 1}}, "r²SCAN+rVV10 against rev-vdW-DF2": {"on_each_member's_sign": {"agree": 3, "disagree": 0}, "on_each_pair's_order": {"agree": 2, "disagree": 0, "too_close_to_tell": 1}, "mean_difference": 33.3, "mean_absolute_difference_as_percent_of_the_mean_size": 17.0, "mean_absolute_difference_in_changes_between_members_as_percent_of_their_mean_size": 58.3}, "optB88-vdW against rev-vdW-DF2": {"on_each_member's_sign": {"agree": 3, "disagree": 0}, "on_each_pair's_order": {"agree": 3, "disagree": 0}, "mean_difference": 0.0, "mean_absolute_difference_as_percent_of_the_mean_size": 3.4, "mean_absolute_difference_in_changes_between_members_as_percent_of_their_mean_size": 16.7}, "RPBE against rev-vdW-DF2": {"on_each_member's_sign": {"agree": 2, "disagree": 0}, "on_each_pair's_order": {"agree": 1, "disagree": 0}, "mean_difference": 112.0, "mean_absolute_difference_as_percent_of_the_mean_size": 26.6, "mean_absolute_difference_in_changes_between_members_as_percent_of_their_mean_size": 112.5}}}, {"quantity": "the width of the film's window of self-limited growth up to 400 °C, in K (25 for each temperature in it)", "methods_and_checks": ["Our own mean-field simulations of thermal ALD on one face of the film, every 25 °C from 50 to 650 °C, with rate constants from plane-wave DFT: rev-vdW-DF2's structures and vibrations, and each functional's single points. Doses are 10 Pa of the precursor for 2 s and 100 Pa of each co-reactant for 10 s. optB88-vdW is close kin to rev-vdW-DF2, and RPBE has no dispersion, which can give a molecule a false barrier to landing. The model has only the film's own surface and buries free carbon only where a quantity says so, so it can miss the decomposition that ends a real window. It assumes that by-products never return, so that an uphill cycle can run, that a dose of Si or B limits itself, and that just one layer of a compound film can react in a cycle, and mixes freely. It also assumes that H and a co-reactant's own species don't crowd the precursor's, though in DFT's layers they do. Many windows rest on that, so a note gives rev-vdW-DF2's value with shared crowding where it differs. Each cycle has its own list of steps, whose choice can change a carbon-bearing precursor's growth hundreds of times, and decide whether there is any. A full layer can jam, since a step's products need their whole size in it, which can give a false lack of growth. Growth can be very sensitive to those sizes: making one residue 7% smaller cut one cycle's a hundredfold, and giving fragments that differ only in H their own sizes, in place of one, moved some onsets by over 200 K, in several functionals alike. Growth counts as the film's where it's near its composition, the precursor doesn't go on depositing with its residues, and no one foreign solid stays favoured, with over one atom a nm² of its foreign elements on the face, through all the doses (in unlimited growth, the precursor's) of the last cycle, or of most of the last ones where they swing. One usually is after some dose, so a real film may be impure. Growth doesn't count as self-limited where a longer dose of the precursor, or of a co-reactant with Al or Zn, was found to raise the deposit steeply, to several layers. All four functionals put every checked deposition from a halide, a carbonyl or RuO4 too far uphill, by about half of its enthalpy's mean size, so a lack of growth, or etching, may be false even where they agree. This model missed our pass mark against published processes (70% of each outcome right, and temperatures within 50 K, better than guessing their median and 75% in order). So did an earlier version, whose cases guided its changes. It ran at its own doses, on flat faces, and is fitted to no case, but wasn't built blind to any. Growth counted, self-limited or not, at any temperature that the paper tried, unless one foreign solid stayed favoured. The figures are rev-vdW-DF2's. Its new cases are too few for a pass. Of 6 processes that grew the metal, it grew it in 3, but all of those are just old cases with one more dose. In 6 that grew an oxide or a nitride, it grew no metal, but nothing else either. For 7 precursors, its temperatures of decomposition were a mean 219 K from the published ones (42% of the absolute temperature; +162 K with its sign), or 120 K (23%; +40 K) if their carbon can become graphite, against 85 K for guessing their median. Many of the published ones are only upper bounds, and one is disputed. On the old cases, which are no test of the changes, it grew the metal in 19 of the 24 that did (RPBE in 4, and rev-vdW-DF2 in 2 if every adsorbate crowds every other), and wrongly in 3 of the 11 that didn't. It was off by 78 K (16%; +58 K) in 18 lowest reported temperatures of growth, against 47 K for guessing, and by 267 K (50%; +255 K) in 8 of decomposition, or 126 K (24%; +37 K) with graphite, against 86 K. Temperatures outside 50 to 650 °C count as those ends, and without graphite 9 of the 15 precursors didn't decompose below 650 °C. Most of the processes that grew the metal burn the ligands of Ru, Rh or Ir, and none confirms the model's growth from a chloride, or of a silicide or an aluminide. The model also missed our pass mark on published processes for Co, Cu, Ni, Pt, W and four nitrides, with no silicide or aluminide among them. They were listed beforehand, but the model was then changed after runs on closely related cycles, and a few weren't calculated. In rev-vdW-DF2 it grew the metal in 13 of 15 that did (7 if every adsorbate crowds every other, and 4 in RPBE), though two of those were only a Cu precursor's own decomposition. The count stayed at 13 until more of nitrogen's steps were added, which made it 14, but that came after these results had been seen, so the gain is no test. It grew the metal in just 2 of 12 more that had been set aside as poorer tests. It grew a conducting nitride in 2 of 10 that did, and only from 450 °C. Of 28 that gave an oxide, another nitride or nothing, it wrongly grew the conductor in 11 (4 with that crowding), and nothing in 14. With O₂ or O₃ as the only co-reactant, all 12 processes of Co, Cu, Ni and W really gave oxides, but it gave the metal in 7. It was off by a mean 122 K (23% of the absolute temperature; +89 K with its sign) in 11 lowest reported temperatures of growth, most of all on the nitrides, against 79 K for guessing their median. In 11 temperatures of decomposition, many only bounds and none on Cu or Ni, it was off by 264 K (51%; +264 K), or 135 K (26%; +84 K) with graphite, against 66 K. Those figures count as 650 °C the 2 that didn't grow below that, and the 7 that didn't decompose (1 with graphite)."], "members": [{"member": "CoSi(100)", "note": "Any metal from the precursor by itself grows at this compound face's rates, though it would soon cover the face, so such growth may be false. As the precursor lands, a ligand already lets go of much of its hold on the metal, so its binding includes that, and its first barriers aren't those of the whole molecule. Whether a search finds such a form is partly chance, and can make similar precursors' binding differ by over 2 eV. The precursor's carbon has no sink in the model's main runs, so any that stays shuts the face, and limits the growth by assumption. A lack of deposition by the precursor alone, or a window's upper end, is therefore no sign that it's stable. In the other limit, if its carbon can also become graphite with no barrier, which may be too easy, the precursor alone first goes on depositing at 50 °C in rev-vdW-DF2. Only bare C atoms and chains become graphite, so any other fragments can jam the face, and delay that by over 100 K. CoCl2 leaves as fast as its vapour pressure in the model allows at 175 °C in rev-vdW-DF2; 275 °C in r²SCAN+rVV10; 200 to 225 °C in optB88-vdW. That rate is an upper bound, and the pressure can be several powers of ten off, so any etching, onset or end of growth there is unsure. Each functional takes free Co(Me-amd)2 at its own lowest spin, with 1 unpaired electron in rev-vdW-DF2, but 3 in r²SCAN+rVV10. On the face they all began from rev-vdW-DF2's spin, so one that favours another may bind it too weakly, by up to several tenths of an eV. In rev-vdW-DF2 at 200 °C a dose converts or removes nearly all of the main solid in the one layer within reach, so with a deeper reach it might go on.", "rev-vdW-DF2": 0.0, "r²SCAN+rVV10": 0.0, "optB88-vdW": 0.0, "RPBE": 0.0}, {"member": "CoSi₂(110)", "note": "The precursor's carbon has no sink in the model's main runs, so any that stays shuts the face, and limits the growth by assumption. A lack of deposition by the precursor alone, or a window's upper end, is therefore no sign that it's stable. In the other limit, if its carbon can also become graphite with no barrier, which may be too easy, the precursor alone first goes on depositing at 350 °C in rev-vdW-DF2. Only bare C atoms and chains become graphite, so any other fragments can jam the face, and delay that by over 100 K. Each functional takes free Co(Me-amd)2 at its own lowest spin, with 1 unpaired electron in rev-vdW-DF2, but 3 in r²SCAN+rVV10. On the face they all began from rev-vdW-DF2's spin, so one that favours another may bind it too weakly, by up to several tenths of an eV. Near or below the simulated amounts of SiCl*, DFT's layers rebuild the face or react, so their saturation is unsure, and a real face may go on reacting.", "rev-vdW-DF2": 0.0, "r²SCAN+rVV10": 0.0, "optB88-vdW": 0.0, "RPBE": 0.0}, {"member": "CoSi₂(111)", "note": "With shared crowding, 0 K. At 300 °C rev-vdW-DF2 favours solid C after Co(Me-amd)2, by 1.13 eV an atom. The model keeps such atoms on top, for another dose to remove, so a real film may be less pure, or that solid. Any metal from the precursor by itself grows at this compound face's rates, though it would soon cover the face, so such growth may be false. As the precursor lands, a ligand already lets go of much of its hold on the metal, so its binding includes that, and its first barriers aren't those of the whole molecule. Whether a search finds such a form is partly chance, and can make similar precursors' binding differ by over 2 eV. The precursor's carbon has no sink in the model's main runs, so any that stays shuts the face, and limits the growth by assumption. A lack of deposition by the precursor alone, or a window's upper end, is therefore no sign that it's stable. In the other limit, if its carbon can also become graphite with no barrier, which may be too easy, the precursor alone first goes on depositing at 250 °C in rev-vdW-DF2. Only bare C atoms and chains become graphite, so any other fragments can jam the face, and delay that by over 100 K. CoCl2 leaves as fast as its vapour pressure in the model allows at 275 to 350 °C in r²SCAN+rVV10. That rate is an upper bound, and the pressure can be several powers of ten off, so any etching, onset or end of growth there is unsure. Each functional takes free Co(Me-amd)2 at its own lowest spin, with 1 unpaired electron in rev-vdW-DF2, but 3 in r²SCAN+rVV10. On the face they all began from rev-vdW-DF2's spin, so one that favours another may bind it too weakly, by up to several tenths of an eV. At 225 °C in optB88-vdW the cycles don't settle, but swing, and their mean is given. Such swings need the model's uniform layer, and may not be real. In rev-vdW-DF2 at 225 to 400 °C a dose converts or removes nearly all of the main solid in the one layer within reach, so with a deeper reach it might go on. Near or below the simulated amounts of Cl*, DFT's layers rebuild the face or react, so their saturation is unsure, and a real face may go on reacting.", "rev-vdW-DF2": 25.0, "r²SCAN+rVV10": 0.0, "optB88-vdW": 25.0, "RPBE": 0.0}], "agreement": {"margin": 25.0, "all methods but RPBE": {"on_each_member's_sign": {"agree": 0, "disagree": 0, "too_close_to_tell": 3}, "on_each_pair's_order": {"agree": 0, "disagree": 0, "too_close_to_tell": 3}}, "all methods": {"on_each_member's_sign": {"agree": 0, "disagree": 0, "too_close_to_tell": 3}, "on_each_pair's_order": {"agree": 0, "disagree": 0, "too_close_to_tell": 3}}, "r²SCAN+rVV10 against rev-vdW-DF2": {"on_each_member's_sign": {"agree": 0, "disagree": 0, "too_close_to_tell": 3}, "on_each_pair's_order": {"agree": 0, "disagree": 0, "too_close_to_tell": 3}, "mean_difference": -8.33, "mean_absolute_difference_as_percent_of_the_mean_size": null, "mean_absolute_difference_in_changes_between_members_as_percent_of_their_mean_size": null}, "optB88-vdW against rev-vdW-DF2": {"on_each_member's_sign": {"agree": 0, "disagree": 0, "too_close_to_tell": 3}, "on_each_pair's_order": {"agree": 0, "disagree": 0, "too_close_to_tell": 3}, "mean_difference": 0.0, "mean_absolute_difference_as_percent_of_the_mean_size": null, "mean_absolute_difference_in_changes_between_members_as_percent_of_their_mean_size": null}, "RPBE against rev-vdW-DF2": {"on_each_member's_sign": {"agree": 0, "disagree": 0, "too_close_to_tell": 3}, "on_each_pair's_order": {"agree": 0, "disagree": 0, "too_close_to_tell": 3}, "mean_difference": -8.33, "mean_absolute_difference_as_percent_of_the_mean_size": null, "mean_absolute_difference_in_changes_between_members_as_percent_of_their_mean_size": null}}}]}